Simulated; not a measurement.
{"material": "P-3m1 SrZn₂P₂(10-11) on P31c Ge₃N₄(10-10)", "family": "junctions of semiconductors and insulators", "design": {"substrate": "Ge3N4", "film": "SrZn2P2", "fit": 1}, "method": "One abrupt interface between two stoichiometric slabs in vacuum, at 0 K, with the film strained to the substrate. Indices are on the axes of each space group's standard setting. Each crystal was relaxed beforehand in r²SCAN+rVV10 in VASP. The learned potential PET-MAD ranked its faces and endings, and with D3 chose the arrangement, and but for magnetic metals and some other magnets set the film's thinning and inner displacements and each slab's far face, which DFT holds as they are. r²SCAN+rVV10 in our DFT code (PAW, 480 eV, dipole correction) relaxed up to 6 Å on each side of the interface, and the same atoms of each slab alone, for up to three pairs of endings. The values are those of the pair with the highest work of separation less the cost of its two cuts, which is the potential's less what the bare slabs gain in DFT. Band edges are those of the unstrained bulk crystals in HSE06, plus any spin–orbit shift from r²SCAN in VASP, lined up by the atoms' potentials in each slab's middle, and followed to the interface along any field there.", "check_against_measurements": {"summary": "The valence offsets were compared with published measurements on 103 pairs, whatever face was measured, and the conduction offsets on 40, many of them derived from measured gaps. They were 0.91 and 0.93 eV off (root mean square). Half of the valence offsets were within 0.38 eV, but 19 missed by over 1 eV, and the worst by 3.9 eV. Sorted afterwards, those with a face that is said to be made neutral by a partly filled plane, or with a warning of a field, did no better than predicting no change, and those with a gap of over 6 eV were about 1.2 eV off. The work and the dipole are unchecked. About a fifth of the library was added after this comparison: most of its magnets, ordered alloys and semimetals, every crystal of over 24 atoms, and those with Pr, Nd or a noble gas.", "properties": {"valence offset": {"bar": "missed, with a mean error in a change of 0.92 eV, against a bar of 0.35 and 1.76 for predicting no change", "least_change_taken_as_resolved": "0.95 eV"}, "conduction offset": {"bar": "missed, with a mean error in a change of 0.70 eV, against a bar of 0.35 and 1.42 for predicting no change", "least_change_taken_as_resolved": "0.95 eV"}}}, "warnings": ["Only those faces of Ge₃N₄ that have small cells were tried, so it may have one of lower energy.", "Nothing tests how far the two crystals would react in time, or whether this interface could be grown. Other faces, endings or oxygen contents can give very different values."], "caution": "Some of these results are doubtful; see the notes after them.", "substrate": {"formula": "Ge3N4", "space_group": "P31c", "lattice_lengths_A": [8.207, 8.207, 5.936], "face": "(10-10)", "cells_in_the_ending": 1, "outer_planes_before_relaxing": "Ge, GeN at 0.7 Å, N₄ at 1.3 Å, Ge at 1.8 Å (the cut goes through a plane of Ge₂, and leaves it partly filled, with Ge)", "on_the_relaxed_bare_face": "each element's outermost atom lies at a depth of 0.0 Å for Ge and 0.1 Å for N", "hse06_gap_eV": 3.82, "r2scan_rvv10_gap_without_spin_orbit_coupling_eV": 2.77, "spin_orbit_coupling_included": true, "bare_ionisation_energy_eV": 6.61, "bare_electron_affinity_eV": 2.79}, "film": {"formula": "SrZn2P2", "space_group": "P-3m1", "lattice_lengths_A": [4.068, 4.068, 7.079], "face": "(10-11)", "cells_in_the_ending": 1, "outer_planes_before_relaxing": "Zn, SrP at 0.8 Å, P at 1.1 Å, Zn at 1.9 Å", "on_the_relaxed_bare_face": "each element's outermost atom lies at a depth of 0.0 Å for Zn, 0.1 Å for P and 0.3 Å for Sr", "note": "The lattice lengths are the unstrained crystal's, and the bare levels the strained film's.", "hse06_gap_eV": 1.45, "r2scan_rvv10_gap_without_spin_orbit_coupling_eV": 1.05, "spin_orbit_coupling_included": true, "bare_ionisation_energy_eV": 4.07, "bare_electron_affinity_eV": 2.62}, "fit": "3 cells of SrZn₂P₂(10-11) on 2 of Ge₃N₄(10-10), with [01-1-1] along [1-213], in 97.4 Å² and 273 atoms; the film is strained by +3.8% and −2.7% in the plane and −0.2% along its normal", "values": {"valence_offset_eV": 1.66, "conduction_offset_eV": -0.71, "work_of_separation_J_per_m2": 1.66, "shortest_distance_across_A": 1.89, "interface_dipole_eV": -0.88, "alignment": "straddling (type I), with the lower conduction edge in SrZn₂P₂ and the higher valence edge in SrZn₂P₂"}, "standard_errors": {}, "definitions": {"valence_offset_eV": "The film's valence edge less the substrate's.", "conduction_offset_eV": "The film's conduction edge less the substrate's.", "work_of_separation_J_per_m2": "The energy to part the interface into two relaxed slabs, with the film still strained.", "shortest_distance_across_A": "The shortest distance between an atom of the substrate and one of the film.", "interface_dipole_eV": "How far joining raises the film's levels against the substrate's, from where a common vacuum level puts them."}, "search": ["the learned potential PET-MAD, with D3's dispersion, relaxed 32 placings, and has a work of separation of 1.72 J/m² for this one", "Ge₃N₄ ends, before relaxing and in one cell of its face, in Ge, GeN at 0.7 Å, N₄ at 1.3 Å, Ge at 1.8 Å (the cut goes through a plane of Ge₂, and leaves it partly filled, with Ge)", "SrZn₂P₂ ends, before relaxing and in one cell of its face, in Zn, SrP at 0.8 Å, P at 1.1 Å, Zn at 1.9 Å"], "other_endings": [], "bonding": "shortest distance across 1.89 Å (Zn–N, the film's atom first); contacts within 1.17 times their covalent radii and 0.7 Å of both atoms' shortest: Zn–N 3.1 per nm² at 1.89–2.08 Å, P–Ge 3.1 per nm² at 2.32–2.34 Å, Sr–N 5.1 per nm² at 2.68–3.05 Å, Sr–Ge 1.0 per nm² at 3.46 Å", "structure": {"cell_A": [[5.936, 8.207, 0.0], [-5.936, 8.207, 0.0], [0.0, 0.0, 56.0]], "symbols": "Ge Ge N N N N N Ge Ge Ge Ge N N N N N N Ge Ge Ge Ge N N N N N Ge Ge Ge Ge N N N N N Ge Ge Ge Ge N N N N N N Ge Ge Ge Ge N N N N N Ge Ge Ge Ge N N N N N Ge Ge Ge Ge N N N N N N Ge Ge Ge Ge N N N N N Ge Ge Ge Ge N N N N N Ge Ge Ge Ge N N N N N N Ge Ge Ge Ge N N N N N Ge Ge Ge Ge N N N N N Ge Ge Ge Ge N N N N N N Ge Ge Ge Ge N N N N N Ge Ge Ge Ge N N N N N Ge Ge Ge Ge N N N N N N Ge Ge Ge Ge N N N N N Ge Ge Zn P Sr P Zn Zn P Sr P Zn Zn P Sr P Zn Zn P Sr P Zn Zn P Sr P Zn Zn P Sr P Zn Zn P Sr P Zn Zn P Sr P Zn Zn P Sr P Zn Zn P Sr P Zn Zn P Sr P Zn Zn P Sr P Zn Zn P Sr P Zn Zn P Sr P Zn Zn P Sr P Zn Zn P Sr P Zn Zn P Sr P Zn Zn P Sr P Zn Zn P Sr P Zn Zn P Sr P Zn Zn P Sr P Zn", "substrate_atoms": 168, "positions_from_the_learned_potential_A": [[-0.08, 9.01, 7.2], [-3.19, 10.67, 7.9], [-4.22, 9.27, 7.35], [-1.42, 9.94, 7.83], [2.25, 4.08, 7.56], [0.11, 7.28, 7.79], [3.15, 6.63, 8.18], [1.81, 7.74, 8.45], [4.75, 6.83, 9.01], [-1.25, 9.91, 9.75], [2.81, 4.95, 9.02], [-1.34, 13.37, 9.73], [-2.87, 10.74, 9.85], [1.7, 8.21, 10.22], [4.73, 8.18, 10.26], [0.21, 2.6, 10.26], [1.56, 5.28, 10.4], [-0.03, 12.58, 10.74], [-4.21, 9.93, 10.8], [1.75, 6.82, 11.38], [4.73, 7.85, 12.03], [0.26, 6.89, 12.44], [3.23, 6.92, 12.46], [-0.37, 12.31, 12.56], [-4.32, 9.98, 12.63], [-1.35, 9.43, 12.95], [-0.0, 10.64, 13.24], [-0.0, 13.73, 13.66], [-2.97, 9.63, 13.82], [2.97, 6.54, 14.25], [1.62, 5.33, 14.54], [-1.35, 14.09, 14.86], [2.6, 8.21, 14.93], [0.26, 2.81, 15.03], [-2.71, 10.99, 15.04], [1.76, 3.77, 15.5], [-1.21, 10.92, 16.11], [-1.21, 14.04, 16.69], [-2.97, 8.45, 16.71], [-1.35, 9.31, 16.98], [3.23, 6.72, 17.28], [1.77, 4.1, 17.3], [-1.2, 12.31, 17.3], [0.26, 6.72, 17.31], [-4.32, 9.31, 17.62], [-0.0, 8.45, 17.88], [1.76, 5.83, 17.91], [1.76, 2.71, 18.49], [-1.21, 11.97, 19.1], [0.26, 2.78, 19.55], [-2.71, 11.02, 19.57], [-0.37, 8.21, 19.67], [1.62, 5.88, 19.74], [-1.35, 13.54, 20.06], [-0.0, 14.75, 20.35], [-0.0, 9.63, 20.77], [2.97, 5.53, 20.93], [-2.97, 10.64, 21.36], [-4.32, 9.43, 21.65], [-1.35, 9.98, 21.96], [2.6, 4.1, 22.04], [0.26, 6.92, 22.13], [3.23, 6.89, 22.15], [1.76, 7.87, 22.6], [4.73, 6.77, 23.2], [-1.17, 10.01, 23.76], [2.92, 4.4, 23.86], [-1.37, 13.44, 24.21], [-2.7, 10.85, 24.3], [-4.19, 8.13, 24.39], [-1.24, 8.29, 24.34], [0.18, 2.54, 24.59], [1.67, 5.26, 24.96], [0.0, 12.53, 25.12], [-4.13, 9.9, 24.79], [1.79, 6.97, 25.7], [4.75, 7.68, 26.14], [0.11, 6.73, 26.5], [3.07, 7.41, 26.99], [-0.43, 12.09, 26.84], [-4.26, 10.2, 26.62], [-1.31, 9.33, 27.18], [0.05, 10.52, 27.57], [-3.11, 9.25, 27.59], [-0.08, 0.8, 7.2], [2.75, 10.67, 7.9], [1.71, 9.27, 7.35], [4.51, 9.94, 7.83], [2.25, 12.29, 7.56], [0.11, 15.49, 7.79], [-2.79, 6.63, 8.18], [-4.12, 7.74, 8.45], [-1.19, 6.83, 9.01], [4.68, 9.91, 9.75], [-3.12, 4.95, 9.02], [-1.34, 5.16, 9.73], [3.07, 10.74, 9.85], [-4.24, 8.21, 10.22], [-1.21, 8.18, 10.26], [0.21, 10.81, 10.26], [1.56, 13.49, 10.4], [-0.03, 4.37, 10.74], [1.73, 9.93, 10.8], [-4.18, 6.82, 11.38], [-1.2, 7.85, 12.03], [0.26, 15.09, 12.44], [-2.71, 6.92, 12.46], [-0.37, 4.1, 12.56], [1.62, 9.98, 12.63], [4.58, 9.43, 12.95], [-0.0, 2.44, 13.24], [-0.0, 5.53, 13.66], [2.97, 9.63, 13.82], [-2.97, 6.54, 14.25], [1.62, 13.54, 14.54], [-1.35, 5.88, 14.86], [-3.34, 8.21, 14.93], [0.26, 11.02, 15.03], [3.23, 10.99, 15.04], [1.76, 11.97, 15.5], [-1.21, 2.71, 16.11], [-1.21, 5.83, 16.69], [2.97, 8.45, 16.71], [4.58, 9.31, 16.98], [-2.71, 6.72, 17.28], [1.77, 12.31, 17.3], [-1.2, 4.1, 17.3], [0.26, 14.92, 17.31], [1.62, 9.31, 17.62], [-0.0, 0.25, 17.88], [-4.17, 5.83, 17.91], [1.76, 10.92, 18.49], [-1.21, 3.77, 19.1], [0.26, 10.99, 19.55], [3.23, 11.02, 19.57], [5.56, 8.21, 19.67], [1.62, 14.09, 19.74], [-1.35, 5.33, 20.06], [-0.0, 6.54, 20.35], [-0.0, 1.42, 20.77], [-2.97, 5.53, 20.93], [2.97, 10.64, 21.36], [1.62, 9.43, 21.65], [4.58, 9.98, 21.96], [2.6, 12.31, 22.04], [0.26, 15.12, 22.13], [-2.71, 6.89, 22.15], [-4.18, 7.84, 22.59], [-1.22, 6.89, 23.18], [-1.23, 1.7, 23.78], [-2.95, 4.38, 23.85], [-1.41, 5.38, 24.2], [3.24, 10.84, 24.38], [1.75, 8.25, 24.39], [4.68, 8.15, 24.38], [0.29, 10.89, 24.31], [1.66, 13.38, 24.89], [-0.15, 5.09, 25.51], [1.74, 9.98, 24.92], [-4.22, 6.82, 25.73], [-1.24, 7.87, 26.1], [0.23, 15.01, 26.81], [-2.88, 7.4, 26.9], [-0.82, 4.02, 26.81], [1.66, 9.99, 26.78], [4.83, 9.3, 27.06], [-0.11, 2.45, 26.46], [3.11, 9.31, 27.64], [-1.86, 4.47, 48.8], [0.12, 3.25, 48.65], [4.08, 9.15, 48.49], [-1.86, 6.79, 48.33], [0.12, 5.77, 47.41], [0.12, 2.82, 46.24], [4.08, 9.81, 45.51], [-1.86, 7.46, 45.29], [0.12, 5.09, 45.1], [-1.85, 3.87, 44.4], [4.08, 9.35, 43.1], [-5.81, 8.16, 42.35], [0.12, 5.8, 42.18], [-1.85, 3.44, 42.0], [0.12, 2.24, 41.25], [0.12, 15.93, 39.96], [0.12, 6.53, 39.2], [-1.86, 4.17, 39.03], [0.12, 1.81, 38.86], [4.08, 8.82, 38.1], [0.12, 6.1, 36.81], [-1.86, 4.9, 36.06], [0.12, 2.54, 35.88], [4.08, 8.39, 35.71], [-1.85, 7.19, 34.96], [-1.88, 4.43, 33.67], [0.08, 3.12, 32.92], [4.02, 9.03, 32.76], [-1.83, 6.74, 32.57], [0.12, 5.5, 31.97], [-0.23, 2.76, 30.52], [3.68, 9.71, 29.88], [-1.67, 7.35, 29.47], [0.12, 4.91, 29.69], [-1.84, 4.43, 28.37], [2.1, 4.47, 48.8], [-1.86, 11.45, 48.65], [-3.84, 9.15, 48.49], [2.1, 6.79, 48.33], [4.08, 5.77, 47.41], [-1.86, 11.03, 46.24], [-3.84, 9.81, 45.51], [2.1, 7.46, 45.29], [-1.86, 13.3, 45.1], [2.1, 3.87, 44.4], [-3.84, 9.35, 43.1], [-1.86, 8.16, 42.35], [4.08, 5.8, 42.18], [2.1, 3.44, 42.0], [-1.85, 10.45, 41.25], [-1.86, 7.73, 39.96], [4.08, 6.53, 39.2], [2.1, 4.17, 39.03], [-1.85, 10.02, 38.86], [-3.83, 8.82, 38.1], [4.08, 6.1, 36.81], [2.1, 4.9, 36.06], [-1.86, 10.75, 35.88], [-3.83, 8.39, 35.71], [2.1, 7.19, 34.96], [2.1, 4.4, 33.65], [-1.85, 11.42, 32.97], [-3.81, 9.06, 32.74], [2.09, 6.7, 32.62], [-1.83, 13.82, 31.87], [-1.57, 11.14, 30.61], [-3.69, 9.75, 29.79], [2.03, 7.06, 29.46], [-1.75, 13.29, 29.58], [2.19, 3.91, 29.28], [0.12, 12.68, 48.8], [2.1, 11.45, 48.65], [0.12, 9.15, 48.49], [0.12, 14.99, 48.33], [-3.84, 5.77, 47.41], [2.1, 11.03, 46.24], [0.12, 9.81, 45.51], [0.12, 15.66, 45.29], [2.1, 13.3, 45.1], [0.12, 12.08, 44.4], [0.12, 9.35, 43.1], [2.1, 8.16, 42.35], [-3.83, 5.8, 42.18], [0.12, 11.65, 42.0], [2.1, 10.45, 41.25], [2.1, 7.73, 39.96], [-3.84, 6.53, 39.2], [0.12, 12.38, 39.03], [2.1, 10.02, 38.86], [0.12, 8.82, 38.1], [-3.84, 6.1, 36.81], [0.12, 13.11, 36.06], [2.1, 10.75, 35.88], [0.12, 8.39, 35.71], [0.12, 15.4, 34.96], [0.13, 12.68, 33.67], [2.09, 11.49, 32.97], [0.15, 9.1, 32.71], [0.15, 14.98, 32.54], [-3.81, 5.63, 31.76], [1.98, 11.26, 30.58], [0.23, 9.88, 29.8], [0.03, 15.97, 29.28], [2.13, 13.34, 29.39], [0.16, 13.38, 28.06]], "relaxed_positions_A": [[-0.08, 9.01, 7.2], [-3.19, 10.67, 7.9], [-4.22, 9.27, 7.35], [-1.42, 9.94, 7.83], [2.25, 4.08, 7.56], [0.11, 7.28, 7.79], [3.15, 6.63, 8.18], [1.81, 7.74, 8.45], [4.75, 6.83, 9.01], [-1.25, 9.91, 9.75], [2.81, 4.95, 9.02], [-1.34, 13.37, 9.73], [-2.87, 10.74, 9.85], [1.7, 8.21, 10.22], [4.73, 8.18, 10.26], [0.21, 2.6, 10.26], [1.56, 5.28, 10.4], [-0.03, 12.58, 10.74], [-4.21, 9.93, 10.8], [1.75, 6.82, 11.38], [4.73, 7.85, 12.03], [0.26, 6.89, 12.44], [3.23, 6.92, 12.46], [-0.37, 12.31, 12.56], [-4.32, 9.98, 12.63], [-1.35, 9.43, 12.95], [-0.0, 10.64, 13.24], [-0.0, 13.73, 13.66], [-2.97, 9.63, 13.82], [2.97, 6.54, 14.25], [1.62, 5.33, 14.54], [-1.35, 14.09, 14.86], [2.6, 8.21, 14.93], [0.26, 2.81, 15.03], [-2.71, 10.99, 15.04], [1.76, 3.77, 15.5], [-1.21, 10.92, 16.11], [-1.21, 14.04, 16.69], [-2.97, 8.45, 16.71], [-1.35, 9.31, 16.98], [3.23, 6.72, 17.28], [1.77, 4.1, 17.3], [-1.2, 12.31, 17.3], [0.26, 6.72, 17.31], [-4.32, 9.31, 17.62], [-0.0, 8.45, 17.88], [1.76, 5.83, 17.91], [1.76, 2.71, 18.49], [-1.21, 11.97, 19.1], [0.26, 2.78, 19.55], [-2.71, 11.02, 19.57], [-0.37, 8.21, 19.67], [1.62, 5.88, 19.74], [-1.35, 13.54, 20.06], [-0.0, 14.75, 20.35], [-0.0, 9.63, 20.77], [2.97, 5.53, 20.93], [-2.97, 10.64, 21.36], [-4.32, 9.43, 21.65], [-1.35, 9.98, 21.96], [2.6, 4.1, 22.04], [0.26, 6.92, 22.13], [3.23, 6.89, 22.15], [1.76, 7.87, 22.6], [4.73, 6.77, 23.21], [-1.17, 10.01, 23.76], [2.91, 4.4, 23.87], [-1.38, 13.43, 24.21], [-2.7, 10.85, 24.29], [-4.17, 8.13, 24.4], [-1.22, 8.29, 24.35], [0.18, 2.54, 24.6], [1.66, 5.26, 24.95], [-0.01, 12.52, 25.13], [-4.13, 9.89, 24.8], [1.79, 6.97, 25.71], [4.76, 7.69, 26.16], [0.12, 6.72, 26.49], [3.07, 7.43, 26.99], [-0.45, 12.08, 26.83], [-4.25, 10.18, 26.62], [-1.3, 9.32, 27.22], [0.04, 10.52, 27.58], [-3.11, 9.24, 27.61], [-0.08, 0.8, 7.2], [2.75, 10.67, 7.9], [1.71, 9.27, 7.35], [4.51, 9.94, 7.83], [2.25, 12.29, 7.56], [0.11, 15.49, 7.79], [-2.79, 6.63, 8.18], [-4.12, 7.74, 8.45], [-1.19, 6.83, 9.01], [4.68, 9.91, 9.75], [-3.12, 4.95, 9.02], [-1.34, 5.16, 9.73], [3.07, 10.74, 9.85], [-4.24, 8.21, 10.22], [-1.21, 8.18, 10.26], [0.21, 10.81, 10.26], [1.56, 13.49, 10.4], [-0.03, 4.37, 10.74], [1.73, 9.93, 10.8], [-4.18, 6.82, 11.38], [-1.2, 7.85, 12.03], [0.26, 15.09, 12.44], [-2.71, 6.92, 12.46], [-0.37, 4.1, 12.56], [1.62, 9.98, 12.63], [4.58, 9.43, 12.95], [-0.0, 2.44, 13.24], [-0.0, 5.53, 13.66], [2.97, 9.63, 13.82], [-2.97, 6.54, 14.25], [1.62, 13.54, 14.54], [-1.35, 5.88, 14.86], [-3.34, 8.21, 14.93], [0.26, 11.02, 15.03], [3.23, 10.99, 15.04], [1.76, 11.97, 15.5], [-1.21, 2.71, 16.11], [-1.21, 5.83, 16.69], [2.97, 8.45, 16.71], [4.58, 9.31, 16.98], [-2.71, 6.72, 17.28], [1.77, 12.31, 17.3], [-1.2, 4.1, 17.3], [0.26, 14.92, 17.31], [1.62, 9.31, 17.62], [-0.0, 0.25, 17.88], [-4.17, 5.83, 17.91], [1.76, 10.92, 18.49], [-1.21, 3.77, 19.1], [0.26, 10.99, 19.55], [3.23, 11.02, 19.57], [5.56, 8.21, 19.67], [1.62, 14.09, 19.74], [-1.35, 5.33, 20.06], [-0.0, 6.54, 20.35], [-0.0, 1.42, 20.77], [-2.97, 5.53, 20.93], [2.97, 10.64, 21.36], [1.62, 9.43, 21.65], [4.58, 9.98, 21.96], [2.6, 12.31, 22.04], [0.26, 15.12, 22.13], [-2.71, 6.89, 22.15], [-4.18, 7.84, 22.6], [-1.22, 6.89, 23.19], [-1.22, 1.7, 23.79], [-2.96, 4.39, 23.85], [-1.42, 5.38, 24.21], [3.24, 10.84, 24.38], [1.77, 8.24, 24.39], [4.7, 8.15, 24.38], [0.3, 10.9, 24.3], [1.64, 13.39, 24.88], [-0.15, 5.08, 25.52], [1.74, 9.98, 24.93], [-4.22, 6.82, 25.74], [-1.24, 7.87, 26.12], [0.23, 15.0, 26.82], [-2.88, 7.39, 26.9], [-0.84, 4.01, 26.8], [1.65, 9.98, 26.79], [4.84, 9.3, 27.07], [-0.1, 2.44, 26.49], [3.11, 9.33, 27.65], [-1.86, 4.49, 48.82], [0.11, 3.27, 48.68], [4.07, 9.17, 48.52], [-1.87, 6.81, 48.36], [0.11, 5.79, 47.43], [0.11, 2.84, 46.27], [4.07, 9.83, 45.53], [-1.87, 7.48, 45.32], [0.11, 5.11, 45.13], [-1.86, 3.9, 44.42], [4.07, 9.38, 43.13], [-5.82, 8.18, 42.38], [0.11, 5.82, 42.2], [-1.86, 3.46, 42.03], [0.12, 2.27, 41.28], [0.11, 15.95, 39.98], [0.11, 6.55, 39.23], [-1.86, 4.19, 39.06], [0.12, 1.83, 38.88], [4.07, 8.84, 38.13], [0.11, 6.12, 36.84], [-1.87, 4.92, 36.08], [0.11, 2.56, 35.91], [4.07, 8.41, 35.74], [-1.86, 7.22, 34.98], [-1.89, 4.44, 33.7], [0.07, 3.15, 32.93], [4.02, 9.05, 32.79], [-1.84, 6.75, 32.59], [0.12, 5.54, 31.98], [-0.24, 2.79, 30.53], [3.68, 9.74, 29.88], [-1.69, 7.34, 29.5], [0.12, 4.93, 29.68], [-1.84, 4.44, 28.38], [2.09, 4.49, 48.82], [-1.86, 11.48, 48.68], [-3.85, 9.17, 48.52], [2.09, 6.81, 48.36], [4.07, 5.79, 47.43], [-1.87, 11.05, 46.27], [-3.84, 9.83, 45.53], [2.09, 7.48, 45.32], [-1.87, 13.32, 45.13], [2.09, 3.9, 44.42], [-3.85, 9.38, 43.13], [-1.87, 8.18, 42.38], [4.07, 5.82, 42.2], [2.09, 3.46, 42.03], [-1.86, 10.47, 41.28], [-1.87, 7.75, 39.98], [4.07, 6.55, 39.23], [2.09, 4.19, 39.06], [-1.86, 10.04, 38.88], [-3.84, 8.84, 38.13], [4.07, 6.12, 36.84], [2.09, 4.92, 36.08], [-1.86, 10.77, 35.91], [-3.84, 8.41, 35.74], [2.09, 7.22, 34.98], [2.1, 4.42, 33.67], [-1.85, 11.44, 32.99], [-3.81, 9.07, 32.77], [2.09, 6.72, 32.64], [-1.83, 13.85, 31.89], [-1.58, 11.16, 30.63], [-3.7, 9.76, 29.79], [2.03, 7.08, 29.49], [-1.76, 13.31, 29.59], [2.19, 3.93, 29.26], [0.11, 12.7, 48.82], [2.09, 11.48, 48.68], [0.11, 9.17, 48.52], [0.11, 15.02, 48.36], [-3.84, 5.79, 47.43], [2.09, 11.05, 46.27], [0.11, 9.83, 45.53], [0.11, 15.69, 45.32], [2.09, 13.32, 45.13], [0.12, 12.1, 44.42], [0.11, 9.38, 43.13], [2.09, 8.18, 42.38], [-3.84, 5.82, 42.2], [0.12, 11.67, 42.03], [2.09, 10.47, 41.28], [2.09, 7.75, 39.98], [-3.84, 6.55, 39.23], [0.11, 12.4, 39.06], [2.09, 10.04, 38.88], [0.12, 8.84, 38.13], [-3.85, 6.12, 36.84], [0.11, 13.13, 36.08], [2.09, 10.77, 35.91], [0.12, 8.41, 35.74], [0.12, 15.42, 34.98], [0.12, 12.68, 33.7], [2.08, 11.5, 32.99], [0.14, 9.11, 32.75], [0.14, 14.99, 32.56], [-3.83, 5.65, 31.78], [1.96, 11.28, 30.61], [0.22, 9.91, 29.82], [0.03, 15.95, 29.32], [2.12, 13.35, 29.39], [0.14, 13.36, 28.09]], "largest_force_eV_per_A": 0.017}, "notes_on_the_results": {"warnings": ["Alone, the slab of Ge₃N₄ has states deep in its gap, as a face that isn't fully reconstructed does. Its bare levels, the dipole and the work may therefore be far from a real surface's, and so may the line-up where the crystals hardly bond.", "The joined cell has rearranged, moving an atom of Zn in SrZn₂P₂ by 1.3 Å, and another search could end elsewhere."]}, "run_times": ["structure search with the learned potential PET-MAD and D3 (273 atoms): 899 s on 16 vCPUs (AMD EPYC).", "r²SCAN+rVV10 potentials and edges of a bulk crystal in our DFT code, 2 runs (5 to 28 atoms): 5 to 26 s each on 16 vCPUs (AMD EPYC).", "HSE06 band edges of a bulk crystal in our DFT code (28 atoms): 16 s on 60 vCPUs (AMD EPYC).", "HSE06 band edges of a bulk crystal in our DFT code (5 atoms): 10 s on 16 vCPUs (Intel Xeon).", "r²SCAN+rVV10 relaxation of a slab in our DFT code, 3 runs (105 to 273 atoms): 64 to 1,223 s each on 16 vCPUs (AMD EPYC, Intel Xeon).", "r²SCAN+rVV10 single point of a slab in our DFT code, 3 runs (105 to 273 atoms): 77 to 500 s each on 16 vCPUs (Intel Xeon)."]}